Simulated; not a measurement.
{"material": "P4/mmm FePd(001) on Pnnm FeP₂(101)", "family": "metals on semiconductors and insulators", "design": {"substrate": "FeP2", "film": "FePd", "fit": 1}, "method": "One abrupt interface between two stoichiometric slabs in vacuum, at 0 K, with the film strained to the substrate. Indices are on the axes of each space group's standard setting. Each crystal was relaxed beforehand in r²SCAN+rVV10 in VASP. The learned potential PET-MAD ranked its faces and endings, and with D3 chose the arrangement, and but for magnetic metals and some other magnets set the film's thinning and inner displacements and each slab's far face, which DFT holds as they are. r²SCAN+rVV10 in our DFT code (PAW, 480 eV, dipole correction) relaxed up to 6 Å on each side of the interface, and the same atoms of each slab alone, for up to three pairs of endings. The values are those of the pair with the highest work of separation less the cost of its two cuts, which is the potential's less what the bare slabs gain in DFT. Band edges are those of the unstrained bulk crystals in HSE06, plus any spin–orbit shift from r²SCAN in VASP, lined up by the atoms' potentials in each slab's middle, and followed to the interface along any field there.", "check_against_measurements": {"summary": "The barriers were compared with published measurements on 249 pairs, whatever face was measured and with a pair's two barriers related by its measured gap, and were 0.45 eV off for electrons and 0.53 for holes (root mean square), with the largest misses on wide gaps. Their differences between two substrates under one metal beat predicting none, though for electrons only narrowly without the gaps of over 5 eV, but those between two metals on one substrate didn't: they were 0.44 eV off against 0.38, though 70% of those measured at 0.2 eV or more had the right sign. The works were compared with those of 62 pairs, mostly from liquid drops on ceramics or glass and then raised by 28% (the median by which the solid metals' calculated surface energies exceed their liquids' measured surface tensions), and were 0.76 J/m² too high on average, most of all on nitrides, SiC and diamond, and their differences were worse than predicting none (1.04 against 0.54 J/m²). The dipole is unchecked. Where two metals' barriers were calculated to differ by 0.65 eV or more, the measured difference was typically a third of that, so a ranking of metals is the calculation's, and may not hold in real contacts. The 25 electron barriers that were calculated at 0.6 eV or less, with 1.5 eV or more for holes, were 0.5 eV too low on average. About a fifth of the library was added after this comparison: most of its magnets, ordered alloys and semimetals, every crystal of over 24 atoms, and those with Pr, Nd or a noble gas. Eleven electron barriers with those metals, seven of them Cr's, were then 0.77 eV off, or 0.43 without Cr on BN, which was 2.2 eV too low. Three more were stopped unfinished.", "properties": {"electron barrier": {"bar": "missed, with an error in a change of substrate of 0.63 eV, against a bar of 0.40 and 1.31 for predicting no change", "least_change_taken_as_resolved": "0.65 eV"}, "hole barrier": {"bar": "missed, with an error in a change of substrate of 0.80 eV, against a bar of 0.40 and 1.71 for predicting no change", "least_change_taken_as_resolved": "0.8 eV"}}, "failed": {"a barrier's change between two metals on one substrate": "an error of 0.44 eV, against a bar of 0.40 and 0.38 for predicting no change", "work of separation": "an error in a change of 1.04 J/m², against a bar of 0.45 and 0.54 for predicting no change"}}, "known_limit": "Against measurements of liquid metals on crystals with a gap, this method's works of separation did worse than predicting no change. They are those of ideal, clean faces, and can be many times the measured ones, above all on diamond, SiC and nitrides.", "warnings": ["r²SCAN often makes a magnetic metal's moments too large, as it may FePd's.", "Nothing tests how far the two crystals would react in time, or whether this interface could be grown. Other faces, endings or oxygen contents can give very different values."], "caution": "Some of these results are doubtful; see the notes after them.", "substrate": {"formula": "FeP2", "space_group": "Pnnm", "lattice_lengths_A": [4.918, 5.621, 2.711], "face": "(101)", "cells_in_the_ending": 1, "outer_planes_before_relaxing": "P₂, Fe₂ at 0.4 Å, P₂ at 0.8 Å, P₂ at 2.4 Å", "on_the_relaxed_bare_face": "each element's outermost atom lies at a depth of 0.0 Å for P and 0.3 Å for Fe", "hse06_gap_eV": 1.61, "r2scan_rvv10_gap_without_spin_orbit_coupling_eV": 0.68, "spin_orbit_coupling_included": false, "bare_ionisation_energy_eV": 5.76, "bare_electron_affinity_eV": 4.15}, "film": {"formula": "FePd", "space_group": "P4/mmm", "lattice_lengths_A": [2.7, 2.7, 3.721], "face": "(001)", "cells_in_the_ending": 1, "outer_planes_before_relaxing": "Fe, Pd at 1.9 Å", "on_the_relaxed_bare_face": "each element's outermost atom lies at a depth of 0.0 Å for Fe and 1.6 Å for Pd", "note": "The lattice lengths are the unstrained crystal's, and the bare levels the strained film's.", "bare_work_function_eV": 4.17}, "fit": "4 cells of FePd(001) on 1 of FeP₂(101), with [010] along [10-1], in 31.6 Å² and 92 atoms; the film is strained by +4.1% and +4.0% in the plane and −4.5% along its normal", "values": {"electron_barrier_eV": 0.73, "hole_barrier_eV": 0.89, "work_of_separation_J_per_m2": 4.17, "shortest_distance_across_A": 2.3, "interface_dipole_eV": -0.7}, "standard_errors": {}, "definitions": {"electron_barrier_eV": "The substrate's conduction edge less the Fermi level.", "hole_barrier_eV": "The Fermi level less the substrate's valence edge.", "work_of_separation_J_per_m2": "The energy to part the interface into two relaxed slabs, with the film still strained.", "shortest_distance_across_A": "The shortest distance between an atom of the substrate and one of the film.", "interface_dipole_eV": "How far joining raises the film's levels against the substrate's, from where a common vacuum level puts them."}, "search": ["the learned potential PET-MAD, with D3's dispersion, relaxed 32 placings of 2 pairs of endings, and has a work of separation of 5.60 J/m² for this one", "FeP₂ ends, before relaxing and in one cell of its face, in P₂, Fe₂ at 0.4 Å, P₂ at 0.8 Å, P₂ at 2.4 Å", "FePd ends, before relaxing and in one cell of its face, in Fe, Pd at 1.9 Å", "the potential has no spin, and was given Cr in place of Fe", "in the search, magnetic FePd kept its bulk's structure throughout"], "other_endings": [], "bonding": "shortest distance across 2.30 Å (Fe–P, the film's atom first); contacts within 1.17 times their covalent radii and 0.7 Å of both atoms' shortest: Fe–P 25.3 per nm² at 2.30–2.56 Å, Fe–Fe 19.0 per nm² at 2.43–2.96 Å", "magnetism": ["bulk FePd is ferromagnetic, with 3.2 µB on Fe and 3.5 µB for each formula unit, which came lowest from 6 collinear starts in VASP's r²SCAN before it was relaxed, by 87 meV for each magnetic atom; longer and non-collinear orders weren't tried, and the real crystal's may differ", "in our DFT code's spheres, which differ from VASP's, its magnetic atoms nearest the interface have 3.0 to 3.2 µB on Fe, against 3.3 µB on Fe at the bare face; inside the slab they have 3.3 µB on Fe", "with spins started as in the bulk, the joined cell has 57.9 µB, and its parts 57.8"], "moments_of_the_structures_atoms_bohr_magnetons": [0.08, -0.08, -0.33, 0.33, -0.01, 0.01, -0.01, 0.01, 0.05, -0.05, -0.0, 0.0, -0.0, 0.0, -0.01, 0.01, -0.0, 0.0, 0.0, -0.0, 0.01, -0.01, -0.0, -0.0, -0.0, 0.0, -0.0, 0.0, 0.0, -0.0, -0.0, -0.0, 0.01, 0.0, -0.0, -0.0, 0.0, 0.0, -0.01, -0.01, 0.0, 0.0, -0.0, -0.0, 0.03, 0.03, 0.0, 0.0, 0.0, 0.0, -0.12, -0.14, -0.02, -0.02, 0.01, -0.0, 0.47, 0.65, -0.04, -0.01, 0.34, 3.4, 0.39, 3.34, 0.38, 3.34, 0.38, 3.0, 0.34, 3.4, 0.39, 3.34, 0.39, 3.33, 0.41, 3.02, 0.34, 3.4, 0.39, 3.34, 0.37, 3.33, 0.42, 3.08, 0.35, 3.4, 0.39, 3.34, 0.4, 3.33, 0.4, 3.17], "structure": {"cell_A": [[5.616, 0.0, 0.0], [0.0, 5.621, 0.0], [0.0, 0.0, 50.4]], "symbols": "P P Fe Fe P P P P Fe Fe P P P P Fe Fe P P P P Fe Fe P P P P Fe Fe P P P P Fe Fe P P P P Fe Fe P P P P Fe Fe P P P P Fe Fe P P P P Fe Fe P P Pd Fe Pd Fe Pd Fe Pd Fe Pd Fe Pd Fe Pd Fe Pd Fe Pd Fe Pd Fe Pd Fe Pd Fe Pd Fe Pd Fe Pd Fe Pd Fe", "substrate_atoms": 60, "positions_from_the_learned_potential_A": [[5.4, 3.59, 7.22], [2.59, 4.85, 7.21], [0.58, 5.57, 7.56], [3.39, 2.87, 7.56], [1.34, 2.06, 7.7], [4.14, 0.76, 7.7], [4.11, 3.54, 9.46], [1.31, 4.9, 9.45], [4.84, 0.01, 9.86], [2.03, 2.8, 9.86], [5.6, 2.06, 10.24], [2.79, 0.75, 10.24], [2.81, 3.55, 11.8], [5.62, 4.89, 11.8], [3.54, 0.0, 12.21], [0.74, 2.81, 12.21], [4.28, 2.08, 12.61], [1.47, 0.73, 12.61], [1.5, 3.55, 14.18], [4.31, 4.89, 14.18], [2.24, 0.0, 14.58], [5.04, 2.81, 14.58], [2.97, 2.08, 14.99], [0.16, 0.73, 14.99], [0.19, 3.55, 16.55], [3.0, 4.89, 16.55], [0.93, 0.0, 16.96], [3.73, 2.81, 16.96], [1.66, 2.08, 17.36], [4.47, 0.73, 17.36], [4.5, 3.55, 18.92], [1.69, 4.89, 18.92], [5.23, 0.0, 19.33], [2.43, 2.81, 19.33], [0.35, 2.08, 19.73], [3.16, 0.73, 19.73], [3.19, 3.55, 21.3], [0.38, 4.89, 21.3], [3.93, 0.0, 21.7], [1.12, 2.81, 21.7], [4.66, 2.08, 22.11], [1.85, 0.73, 22.11], [1.88, 3.55, 23.67], [4.69, 4.89, 23.67], [2.62, 0.0, 24.08], [5.42, 2.81, 24.08], [3.37, 2.09, 24.47], [0.55, 0.72, 24.48], [0.6, 3.54, 26.01], [3.42, 4.88, 26.01], [1.35, 5.6, 26.44], [4.15, 2.82, 26.44], [2.09, 2.07, 26.79], [4.86, 0.74, 26.82], [4.79, 3.57, 28.55], [1.94, 4.82, 28.44], [5.54, 0.04, 28.81], [2.74, 2.81, 28.8], [0.66, 2.07, 28.98], [3.43, 0.65, 29.48], [3.41, 0.63, 43.19], [2.01, 2.04, 41.41], [3.41, 0.63, 39.63], [2.01, 2.04, 37.85], [3.41, 0.63, 36.07], [2.01, 2.04, 34.3], [3.41, 0.63, 32.52], [2.01, 2.04, 30.74], [0.61, 0.63, 43.19], [4.82, 2.04, 41.41], [0.61, 0.63, 39.63], [4.82, 2.04, 37.85], [0.61, 0.63, 36.07], [4.82, 2.04, 34.3], [0.61, 0.63, 32.52], [4.82, 2.04, 30.74], [3.41, 3.44, 43.19], [2.01, 4.85, 41.41], [3.41, 3.44, 39.63], [2.01, 4.85, 37.85], [3.41, 3.44, 36.07], [2.01, 4.85, 34.3], [3.41, 3.44, 32.52], [2.01, 4.85, 30.74], [0.61, 3.44, 43.19], [4.82, 4.85, 41.41], [0.61, 3.44, 39.63], [4.82, 4.85, 37.85], [0.61, 3.44, 36.07], [4.82, 4.85, 34.3], [0.61, 3.44, 32.52], [4.82, 4.85, 30.74]], "relaxed_positions_A": [[5.4, 3.59, 7.22], [2.59, 4.85, 7.21], [0.58, 5.57, 7.56], [3.39, 2.87, 7.56], [1.34, 2.06, 7.7], [4.14, 0.76, 7.7], [4.11, 3.54, 9.46], [1.31, 4.9, 9.45], [4.84, 0.01, 9.86], [2.03, 2.8, 9.86], [5.6, 2.06, 10.24], [2.79, 0.75, 10.24], [2.81, 3.55, 11.8], [5.62, 4.89, 11.8], [3.54, 0.0, 12.21], [0.74, 2.81, 12.21], [4.28, 2.08, 12.61], [1.47, 0.73, 12.61], [1.5, 3.55, 14.18], [4.31, 4.89, 14.18], [2.24, 0.0, 14.58], [5.04, 2.81, 14.58], [2.97, 2.08, 14.99], [0.16, 0.73, 14.99], [0.19, 3.55, 16.55], [3.0, 4.89, 16.55], [0.93, 0.0, 16.96], [3.73, 2.81, 16.96], [1.66, 2.08, 17.36], [4.47, 0.73, 17.36], [4.5, 3.55, 18.92], [1.69, 4.89, 18.92], [5.23, 0.0, 19.33], [2.43, 2.81, 19.33], [0.35, 2.08, 19.73], [3.16, 0.73, 19.73], [3.19, 3.55, 21.3], [0.38, 4.89, 21.3], [3.93, 0.0, 21.7], [1.12, 2.81, 21.7], [4.66, 2.08, 22.11], [1.85, 0.73, 22.11], [1.88, 3.55, 23.67], [4.69, 4.89, 23.67], [2.62, 0.0, 24.08], [5.42, 2.81, 24.08], [3.36, 2.08, 24.49], [0.55, 0.73, 24.48], [0.58, 3.55, 26.03], [3.39, 4.89, 26.03], [1.32, 5.61, 26.45], [4.13, 2.82, 26.46], [2.07, 2.07, 26.83], [4.85, 0.74, 26.85], [4.81, 3.59, 28.53], [1.96, 4.83, 28.44], [5.55, 0.05, 28.81], [2.76, 2.8, 28.82], [0.7, 2.07, 29.09], [3.45, 0.69, 29.31], [3.36, 0.55, 43.29], [1.96, 1.95, 41.51], [3.36, 0.55, 39.73], [1.96, 1.95, 37.96], [3.36, 0.55, 36.18], [1.91, 1.96, 34.39], [3.37, 0.54, 32.71], [2.02, 1.92, 30.96], [0.55, 0.55, 43.29], [4.76, 1.95, 41.51], [0.55, 0.55, 39.73], [4.76, 1.95, 37.96], [0.55, 0.55, 36.18], [4.8, 1.97, 34.39], [0.54, 0.54, 32.6], [4.76, 1.99, 30.84], [3.36, 3.36, 43.29], [1.96, 4.76, 41.51], [3.36, 3.36, 39.73], [1.96, 4.76, 37.96], [3.36, 3.36, 36.18], [1.92, 4.75, 34.39], [3.36, 3.36, 32.67], [1.98, 4.83, 30.77], [0.55, 3.36, 43.29], [4.76, 4.76, 41.51], [0.55, 3.36, 39.73], [4.76, 4.76, 37.96], [0.55, 3.36, 36.18], [4.8, 4.75, 34.41], [0.55, 3.39, 32.56], [4.62, 4.69, 30.83]], "largest_force_eV_per_A": 0.076}, "notes_on_the_results": {"warnings": ["The slab of FeP₂ carries a field, by which its levels are put 0.19 eV lower at the interface than in its middle. The values are less sure for that.", "Alone, the slab of FeP₂ has states deep in its gap, as a face that isn't fully reconstructed does. Its bare levels, the dipole and the work may therefore be far from a real surface's, and so may the line-up where the crystals hardly bond."]}, "run_times": ["structure search with the learned potential PET-MAD and D3 (92 atoms): 227 s on 16 vCPUs (AMD EPYC).", "r²SCAN+rVV10 potentials and edges of a bulk crystal in our DFT code (6 atoms): 7 s on 16 vCPUs (AMD EPYC).", "HSE06 band edges of a bulk crystal in our DFT code (6 atoms): 6 s on 16 vCPUs (AMD EPYC).", "r²SCAN+rVV10 relaxation of a slab in our DFT code, 5 runs (32 to 92 atoms): 134 to 4,229 s each on 16 vCPUs (AMD EPYC, Intel Xeon).", "r²SCAN+rVV10 single point of a slab in our DFT code (92 atoms): 804 s on 60 vCPUs (Intel Xeon).", "r²SCAN+rVV10 single point of a slab in our DFT code, 2 runs (32 to 60 atoms): 58 to 90 s each on 16 vCPUs (AMD EPYC)."]}